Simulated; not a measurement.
{"material": "Ibam SiS₂(100) on P-3m1 Ge₂Sb₂Te₅(0001)", "family": "junctions of semiconductors and insulators", "design": {"substrate": "Ge2Sb2Te5", "film": "SiS2", "fit": 1}, "method": "One abrupt interface between two stoichiometric slabs in vacuum, at 0 K, with the film strained to the substrate. Indices are on the axes of each space group's standard setting. Each crystal was relaxed beforehand in r²SCAN+rVV10 in VASP. The learned potential PET-MAD ranked its faces and endings, and with D3 chose the arrangement, and but for magnetic metals and some other magnets set the film's thinning and inner displacements and each slab's far face, which DFT holds as they are. r²SCAN+rVV10 in our DFT code (PAW, 480 eV, dipole correction) relaxed up to 6 Å on each side of the interface, and the same atoms of each slab alone, for up to three pairs of endings. The values are those of the pair with the highest work of separation less the cost of its two cuts, which is the potential's less what the bare slabs gain in DFT. Band edges are those of the unstrained bulk crystals in HSE06, plus any spin–orbit shift from r²SCAN in VASP, lined up by the atoms' potentials in each slab's middle, and followed to the interface along any field there.", "check_against_measurements": {"summary": "The valence offsets were compared with published measurements on 103 pairs, whatever face was measured, and the conduction offsets on 40, many of them derived from measured gaps. They were 0.91 and 0.93 eV off (root mean square). Half of the valence offsets were within 0.38 eV, but 19 missed by over 1 eV, and the worst by 3.9 eV. Sorted afterwards, those with a face that is said to be made neutral by a partly filled plane, or with a warning of a field, did no better than predicting no change, and those with a gap of over 6 eV were about 1.2 eV off. The work and the dipole are unchecked. About a fifth of the library was added after this comparison: most of its magnets, ordered alloys and semimetals, every crystal of over 24 atoms, and those with Pr, Nd or a noble gas.", "properties": {"valence offset": {"bar": "missed, with a mean error in a change of 0.92 eV, against a bar of 0.35 and 1.76 for predicting no change", "least_change_taken_as_resolved": "0.95 eV"}, "conduction offset": {"bar": "missed, with a mean error in a change of 0.70 eV, against a bar of 0.35 and 1.42 for predicting no change", "least_change_taken_as_resolved": "0.95 eV"}}}, "known_limit": "Our DFT code often warns that a k-mesh, which is shifted off Γ, lacks the crystal's symmetry. For 107 bulk crystals with that warning, the HSE06 gaps were within 0.1 eV of VASP's. Its effect on the slabs is untested.", "warnings": ["Spin–orbit coupling may close or invert Ge₂Sb₂Te₅'s gap, which these edges don't allow for, so they may be out by a few tenths of an eV.", "Ge₂Sb₂Te₅ is a small ordered cell, which stands for a crystal whose mixed atoms are usually disordered. Its gap and band edges may differ from a random one's by a few tenths of an eV.", "Nothing tests how far the two crystals would react in time, or whether this interface could be grown. Other faces, endings or oxygen contents can give very different values."], "substrate": {"formula": "Ge2Sb2Te5", "space_group": "P-3m1", "lattice_lengths_A": [4.243, 4.243, 17.33], "face": "(0001)", "cells_in_the_ending": 1, "outer_planes_before_relaxing": "Te, Sb at 1.7 Å", "on_the_relaxed_bare_face": "each element's outermost atom lies at a depth of 0.0 Å for Te, 1.7 Å for Sb and 5.4 Å for Ge", "hse06_gap_eV": 0.33, "r2scan_rvv10_gap_without_spin_orbit_coupling_eV": 0.37, "spin_orbit_coupling_included": true, "bare_ionisation_energy_eV": 4.66, "bare_electron_affinity_eV": 4.33}, "film": {"formula": "SiS2", "space_group": "Ibam", "lattice_lengths_A": [5.58, 9.494, 5.525], "face": "(100)", "cells_in_the_ending": 1, "outer_planes_before_relaxing": "S₂, Si₂ at 1.2 Å, S₂ at 2.3 Å, S₂ at 2.8 Å", "on_the_relaxed_bare_face": "each element's outermost atom lies at a depth of 0.0 Å for S and 1.2 Å for Si", "note": "The lattice lengths are the unstrained crystal's, and the bare levels the strained film's.", "hse06_gap_eV": 3.88, "r2scan_rvv10_gap_without_spin_orbit_coupling_eV": 3.13, "spin_orbit_coupling_included": false, "bare_ionisation_energy_eV": 6.91, "bare_electron_affinity_eV": 3.03}, "fit": "2 cells of SiS₂(100) on 7 of Ge₂Sb₂Te₅(0001), with [011] along [5-4-10], in 109.2 Å² and 210 atoms; the film is strained by +2.4% and +1.6% in the plane and −2.0% along its normal", "values": {"valence_offset_eV": -2.3, "conduction_offset_eV": 1.24, "work_of_separation_J_per_m2": 0.14, "shortest_distance_across_A": 3.75, "interface_dipole_eV": -0.06, "alignment": "straddling (type I), with the lower conduction edge in Ge₂Sb₂Te₅ and the higher valence edge in Ge₂Sb₂Te₅"}, "standard_errors": {}, "definitions": {"valence_offset_eV": "The film's valence edge less the substrate's.", "conduction_offset_eV": "The film's conduction edge less the substrate's.", "work_of_separation_J_per_m2": "The energy to part the interface into two relaxed slabs, with the film still strained.", "shortest_distance_across_A": "The shortest distance between an atom of the substrate and one of the film.", "interface_dipole_eV": "How far joining raises the film's levels against the substrate's, from where a common vacuum level puts them."}, "search": ["the learned potential PET-MAD, with D3's dispersion, relaxed 32 placings, and has a work of separation of 0.15 J/m² for this one", "Ge₂Sb₂Te₅ ends, before relaxing and in one cell of its face, in Te, Sb at 1.7 Å", "SiS₂ ends, before relaxing and in one cell of its face, in S₂, Si₂ at 1.2 Å, S₂ at 2.3 Å, S₂ at 2.8 Å"], "other_endings": [], "bonding": "shortest distance across 3.75 Å (S–Te, the film's atom first); contacts within 1.17 times their covalent radii and 0.7 Å of both atoms' shortest: none", "structure": {"cell_A": [[-2.122, 11.024, 0.0], [-8.487, -7.35, 0.0], [0.0, 0.0, 67.2]], "symbols": "Te Sb Te Ge Te Ge Te Sb Te Te Sb Te Ge Te Ge Te Sb Te Te Sb Te Ge Te Ge Te Sb Te Te Sb Te Ge Te Ge Te Sb Te Te Sb Te Ge Te Ge Te Sb Te Te Sb Te Ge Te Ge Te Sb Te Te Sb Te Ge Te Ge Te Sb Te Te Sb Te Ge Te Ge Te Sb Te Te Sb Te Ge Te Ge Te Sb Te Te Sb Te Ge Te Ge Te Sb Te Te Sb Te Ge Te Ge Te Sb Te Te Sb Te Ge Te Ge Te Sb Te Te Sb Te Ge Te Ge Te Sb Te Te Sb Te Ge Te Ge Te Sb Te S S Si Si S S S S Si Si S S S S Si Si S S S S Si Si S S S S Si Si S S S S Si Si S S S S Si Si S S S S Si Si S S S S Si Si S S S S Si Si S S S S Si Si S S S S Si Si S S S S Si Si S S S S Si Si S S", "substrate_atoms": 126, "positions_from_the_learned_potential_A": [[-4.24, -2.45, 6.85], [-6.36, -3.67, 8.56], [-6.36, -1.22, 10.57], [-4.24, -2.45, 12.23], [-6.36, -3.67, 13.95], [-6.36, -1.22, 15.67], [-4.24, -2.45, 17.33], [-6.36, -3.67, 19.36], [-6.36, -1.22, 21.06], [-4.24, -2.45, 24.17], [-6.36, -3.67, 25.87], [-6.36, -1.22, 27.9], [-4.24, -2.45, 29.56], [-6.36, -3.67, 31.28], [-6.36, -1.22, 33.0], [-4.24, -2.44, 34.66], [-6.38, -3.68, 36.67], [-6.38, -1.24, 38.37], [-6.36, 1.23, 6.85], [-8.48, 0.0, 8.56], [-8.48, 2.45, 10.57], [-6.36, 1.22, 12.23], [-8.49, -0.0, 13.95], [-8.49, 2.45, 15.67], [-6.36, 1.22, 17.33], [-8.49, -0.0, 19.36], [-8.49, 2.45, 21.06], [-6.36, 1.22, 24.17], [-8.49, -0.0, 25.87], [-8.49, 2.45, 27.9], [-6.36, 1.22, 29.56], [-8.49, -0.0, 31.28], [-8.49, 2.45, 33.0], [-6.37, 1.23, 34.65], [-8.5, -0.01, 36.67], [-8.48, 2.42, 38.35], [-2.12, 1.23, 6.85], [-4.24, 0.0, 8.56], [-4.24, 2.45, 10.57], [-2.12, 1.22, 12.23], [-4.24, -0.0, 13.95], [-4.24, 2.45, 15.67], [-2.12, 1.22, 17.33], [-4.24, -0.0, 19.36], [-4.24, 2.45, 21.06], [-2.12, 1.22, 24.17], [-4.24, -0.0, 25.87], [-4.24, 2.45, 27.9], [-2.12, 1.22, 29.56], [-4.24, -0.0, 31.28], [-4.24, 2.45, 33.0], [-2.13, 1.23, 34.66], [-4.25, -0.01, 36.67], [-4.25, 2.48, 38.35], [-4.24, 4.9, 6.85], [-6.36, 3.68, 8.56], [-6.36, 6.13, 10.57], [-4.24, 4.9, 12.23], [-6.36, 3.67, 13.95], [-6.36, 6.12, 15.67], [-4.24, 4.9, 17.33], [-6.36, 3.67, 19.36], [-6.36, 6.12, 21.06], [-4.24, 4.9, 24.17], [-6.36, 3.67, 25.87], [-6.36, 6.12, 27.9], [-4.24, 4.9, 29.56], [-6.36, 3.67, 31.28], [-6.36, 6.12, 33.0], [-4.24, 4.91, 34.66], [-6.36, 3.67, 36.66], [-6.37, 6.14, 38.38], [-8.48, 4.9, 6.85], [-10.6, 3.68, 8.56], [-8.48, -4.9, 10.57], [-8.49, 4.9, 12.23], [0.0, 0.0, 13.95], [-8.49, -4.9, 15.67], [-8.49, 4.9, 17.33], [0.0, 0.0, 19.36], [-8.49, -4.9, 21.06], [-8.49, 4.9, 24.17], [0.0, 0.0, 25.87], [-8.49, -4.9, 27.9], [-8.49, 4.9, 29.56], [0.0, 0.0, 31.28], [-8.49, -4.9, 33.0], [-8.5, 4.9, 34.65], [-2.12, 11.02, 36.67], [-8.46, -4.91, 38.38], [-8.48, -2.45, 6.85], [-2.12, 3.68, 8.56], [-2.12, 6.13, 10.57], [-8.49, -2.45, 12.23], [-2.12, 3.67, 13.95], [-2.12, 6.12, 15.67], [-8.49, -2.45, 17.33], [-2.12, 3.67, 19.36], [-2.12, 6.12, 21.06], [-8.49, -2.45, 24.17], [-2.12, 3.67, 25.87], [-2.12, 6.12, 27.9], [-8.49, -2.45, 29.56], [-2.12, 3.67, 31.28], [-2.12, 6.12, 33.0], [-8.48, -2.46, 34.64], [-2.13, 3.68, 36.68], [-2.13, 6.13, 38.4], [-2.12, 8.58, 6.85], [-4.24, 7.35, 8.56], [-2.12, -1.22, 10.57], [-2.12, 8.57, 12.23], [-4.24, 7.35, 13.95], [-2.12, -1.22, 15.67], [-2.12, 8.57, 17.33], [-4.24, 7.35, 19.36], [-2.12, -1.22, 21.06], [-2.12, 8.57, 24.17], [-4.24, 7.35, 25.87], [-2.12, -1.22, 27.9], [-2.12, 8.57, 29.56], [-4.24, 7.35, 31.28], [-2.12, -1.22, 33.0], [-2.12, 8.58, 34.65], [-4.26, 7.35, 36.69], [-2.16, -1.21, 38.38], [-8.12, 1.83, 60.35], [-4.73, 3.04, 60.34], [-3.78, 1.51, 59.19], [-1.12, 0.59, 59.19], [-2.07, 2.13, 58.05], [-2.3, 10.07, 58.06], [-3.89, 5.52, 57.54], [-8.99, -0.63, 57.54], [-8.03, -2.15, 56.38], [-2.19, 6.12, 56.38], [-3.15, 7.65, 55.23], [-1.24, 4.59, 55.24], [-8.17, 1.84, 54.78], [-4.77, 3.07, 54.78], [-3.82, 1.54, 53.63], [-1.16, 0.62, 53.63], [-2.12, 2.15, 52.48], [-2.33, 10.11, 52.49], [-3.92, 5.52, 52.05], [-9.01, -0.61, 52.05], [-8.06, -2.14, 50.9], [-2.22, 6.13, 50.9], [-3.18, 7.66, 49.75], [-1.27, 4.59, 49.76], [-8.17, 1.84, 49.31], [-4.77, 3.07, 49.31], [-3.82, 1.54, 48.17], [-1.16, 0.62, 48.17], [-2.12, 2.15, 47.02], [-2.33, 10.11, 47.02], [-3.86, 5.5, 46.57], [-8.96, -0.63, 46.58], [-8.0, -2.15, 45.43], [-2.16, 6.11, 45.42], [-3.12, 7.63, 44.26], [-1.2, 4.6, 44.25], [-8.11, 1.81, 43.83], [-4.65, 3.02, 43.83], [-3.75, 1.46, 42.68], [-1.08, 0.57, 42.64], [-2.08, 2.08, 41.49], [-5.48, 0.86, 41.57], [-2.82, -0.01, 60.35], [-7.91, -6.14, 60.34], [-9.08, 3.35, 59.19], [-6.43, 2.43, 59.19], [-7.38, 3.97, 58.05], [-5.48, 0.88, 58.06], [-7.07, -3.66, 57.54], [-3.68, -2.46, 57.54], [-4.85, 7.04, 56.38], [-5.38, -3.07, 56.38], [-6.33, -1.54, 55.23], [-6.54, 6.42, 55.24], [-2.86, 0.01, 54.78], [-7.95, -6.12, 54.78], [-9.12, 3.37, 53.63], [-6.47, 2.45, 53.63], [-7.42, 3.99, 52.48], [-5.51, 0.92, 52.49], [-7.11, -3.67, 52.05], [-3.71, -2.44, 52.05], [-4.88, 7.05, 50.9], [-5.41, -3.06, 50.9], [-6.36, -1.53, 49.75], [-6.58, 6.43, 49.76], [-2.86, 0.01, 49.31], [-7.95, -6.12, 49.31], [-9.12, 3.37, 48.17], [-6.47, 2.45, 48.17], [-7.42, 3.99, 47.02], [-5.51, 0.92, 47.02], [-7.05, -3.69, 46.57], [-3.65, -2.46, 46.58], [-4.81, 7.04, 45.43], [-5.35, -3.07, 45.43], [-6.3, -1.56, 44.26], [-6.51, 6.45, 44.26], [-2.77, -0.1, 43.77], [-7.89, -6.1, 43.78], [-9.02, 3.37, 42.69], [-6.38, 2.42, 42.72], [-7.29, 3.99, 41.59], [-2.2, 10.1, 41.49]], "relaxed_positions_A": [[-4.24, -2.45, 6.85], [-6.36, -3.67, 8.56], [-6.36, -1.22, 10.57], [-4.24, -2.45, 12.23], [-6.36, -3.67, 13.95], [-6.36, -1.22, 15.67], [-4.24, -2.45, 17.33], [-6.36, -3.67, 19.36], [-6.36, -1.22, 21.06], [-4.24, -2.45, 24.17], [-6.36, -3.67, 25.87], [-6.36, -1.22, 27.9], [-4.24, -2.45, 29.56], [-6.36, -3.67, 31.28], [-6.36, -1.22, 33.0], [-4.24, -2.44, 34.67], [-6.37, -3.68, 36.69], [-6.38, -1.24, 38.39], [-6.36, 1.23, 6.85], [-8.48, 0.0, 8.56], [-8.48, 2.45, 10.57], [-6.36, 1.22, 12.23], [-8.49, 0.0, 13.95], [-8.49, 2.45, 15.67], [-6.36, 1.22, 17.33], [-8.49, 0.0, 19.36], [-8.49, 2.45, 21.06], [-6.36, 1.22, 24.17], [-8.49, 0.0, 25.87], [-8.49, 2.45, 27.9], [-6.36, 1.22, 29.56], [-8.49, 0.0, 31.28], [-8.49, 2.45, 33.0], [-6.38, 1.23, 34.67], [-8.5, -0.01, 36.68], [-8.48, 2.42, 38.36], [-2.12, 1.23, 6.85], [-4.24, 0.0, 8.56], [-4.24, 2.45, 10.57], [-2.12, 1.22, 12.23], [-4.24, 0.0, 13.95], [-4.24, 2.45, 15.67], [-2.12, 1.22, 17.33], [-4.24, 0.0, 19.36], [-4.24, 2.45, 21.06], [-2.12, 1.22, 24.17], [-4.24, 0.0, 25.87], [-4.24, 2.45, 27.9], [-2.12, 1.22, 29.56], [-4.24, 0.0, 31.28], [-4.24, 2.45, 33.0], [-2.13, 1.23, 34.68], [-4.25, -0.01, 36.68], [-4.25, 2.48, 38.37], [-4.24, 4.9, 6.85], [-6.36, 3.68, 8.56], [-6.36, 6.13, 10.57], [-4.24, 4.9, 12.23], [-6.36, 3.67, 13.95], [-6.36, 6.12, 15.67], [-4.24, 4.9, 17.33], [-6.36, 3.67, 19.36], [-6.36, 6.12, 21.06], [-4.24, 4.9, 24.17], [-6.36, 3.67, 25.87], [-6.36, 6.12, 27.9], [-4.24, 4.9, 29.56], [-6.36, 3.67, 31.28], [-6.36, 6.12, 33.0], [-4.24, 4.9, 34.68], [-6.36, 3.68, 36.68], [-6.37, 6.13, 38.39], [-8.48, 4.9, 6.85], [-10.6, 3.68, 8.56], [-8.48, -4.9, 10.57], [-8.49, 4.9, 12.23], [0.0, 0.0, 13.95], [-8.49, -4.9, 15.67], [-8.49, 4.9, 17.33], [0.0, 0.0, 19.36], [-8.49, -4.9, 21.06], [-8.49, 4.9, 24.17], [0.0, 0.0, 25.87], [-8.49, -4.9, 27.9], [-8.49, 4.9, 29.56], [0.0, 0.0, 31.28], [-8.49, -4.9, 33.0], [-8.5, 4.9, 34.66], [-2.12, 11.02, 36.69], [-8.46, -4.91, 38.4], [-8.48, -2.45, 6.85], [-2.12, 3.68, 8.56], [-2.12, 6.13, 10.57], [-8.49, -2.45, 12.23], [-2.12, 3.67, 13.95], [-2.12, 6.12, 15.67], [-8.49, -2.45, 17.33], [-2.12, 3.67, 19.36], [-2.12, 6.12, 21.06], [-8.49, -2.45, 24.17], [-2.12, 3.67, 25.87], [-2.12, 6.12, 27.9], [-8.49, -2.45, 29.56], [-2.12, 3.67, 31.28], [-2.12, 6.12, 33.0], [-8.48, -2.46, 34.65], [-2.12, 3.68, 36.7], [-2.13, 6.13, 38.41], [-2.12, 8.58, 6.85], [-4.24, 7.35, 8.56], [-2.12, -1.22, 10.57], [-2.12, 8.57, 12.23], [-4.24, 7.35, 13.95], [-2.12, -1.22, 15.67], [-2.12, 8.57, 17.33], [-4.24, 7.35, 19.36], [-2.12, -1.22, 21.06], [-2.12, 8.57, 24.17], [-4.24, 7.35, 25.87], [-2.12, -1.22, 27.9], [-2.12, 8.57, 29.56], [-4.24, 7.35, 31.28], [-2.12, -1.22, 33.0], [-2.13, 8.57, 34.67], [-4.25, 7.35, 36.7], [-2.16, -1.21, 38.39], [-8.1, 1.82, 60.32], [-4.71, 3.04, 60.31], [-3.75, 1.51, 59.16], [-1.1, 0.59, 59.16], [-2.05, 2.13, 58.02], [-2.28, 10.06, 58.04], [-3.86, 5.52, 57.52], [-8.96, -0.63, 57.51], [-8.01, -2.15, 56.36], [-2.17, 6.12, 56.36], [-3.13, 7.64, 55.2], [-1.22, 4.58, 55.21], [-8.14, 1.84, 54.76], [-4.75, 3.06, 54.76], [-3.79, 1.53, 53.61], [-1.14, 0.61, 53.61], [-2.1, 2.14, 52.46], [-2.31, 10.1, 52.46], [-3.9, 5.51, 52.02], [-8.99, -0.61, 52.02], [-8.04, -2.14, 50.87], [-2.2, 6.12, 50.87], [-3.16, 7.66, 49.73], [-1.25, 4.59, 49.73], [-8.14, 1.84, 49.29], [-4.75, 3.06, 49.29], [-3.79, 1.53, 48.14], [-1.14, 0.61, 48.14], [-2.1, 2.14, 46.99], [-2.31, 10.1, 47.0], [-3.86, 5.5, 46.57], [-8.96, -0.63, 46.58], [-8.0, -2.16, 45.42], [-2.17, 6.11, 45.42], [-3.12, 7.63, 44.25], [-1.2, 4.6, 44.25], [-8.1, 1.81, 43.83], [-4.66, 3.02, 43.83], [-3.74, 1.47, 42.68], [-1.08, 0.58, 42.64], [-2.07, 2.09, 41.5], [-5.47, 0.86, 41.58], [-2.8, -0.01, 60.32], [-7.89, -6.15, 60.31], [-9.06, 3.35, 59.16], [-6.41, 2.43, 59.16], [-7.36, 3.97, 58.02], [-5.46, 0.87, 58.04], [-7.05, -3.67, 57.52], [-3.66, -2.47, 57.51], [-4.82, 7.03, 56.36], [-5.35, -3.07, 56.36], [-6.31, -1.54, 55.2], [-6.52, 6.42, 55.21], [-2.84, 0.0, 54.76], [-7.93, -6.12, 54.76], [-9.1, 3.37, 53.61], [-6.45, 2.45, 53.61], [-7.4, 3.98, 52.46], [-5.49, 0.92, 52.46], [-7.08, -3.67, 52.02], [-3.69, -2.45, 52.02], [-4.85, 7.04, 50.87], [-5.38, -3.06, 50.87], [-6.34, -1.53, 49.73], [-6.55, 6.43, 49.73], [-2.84, 0.0, 49.29], [-7.93, -6.12, 49.29], [-9.1, 3.37, 48.14], [-6.45, 2.45, 48.14], [-7.4, 3.98, 46.99], [-5.49, 0.92, 47.0], [-7.05, -3.69, 46.58], [-3.65, -2.47, 46.58], [-4.82, 7.04, 45.42], [-5.35, -3.07, 45.43], [-6.31, -1.56, 44.26], [-6.51, 6.44, 44.25], [-2.77, -0.09, 43.78], [-7.88, -6.1, 43.79], [-9.02, 3.37, 42.69], [-6.38, 2.42, 42.72], [-7.29, 3.99, 41.59], [-2.2, 10.1, 41.5]], "largest_force_eV_per_A": 0.01}, "run_times": ["structure search with the learned potential PET-MAD and D3 (210 atoms): 373 s on 16 vCPUs (AMD EPYC).", "r²SCAN+rVV10 potentials and edges of a bulk crystal in our DFT code, 2 runs (6 to 9 atoms): 4 to 9 s each on 16 vCPUs (AMD EPYC).", "HSE06 band edges of a bulk crystal in our DFT code, 2 runs (6 to 9 atoms): 7 to 17 s each on 16 vCPUs (AMD EPYC).", "r²SCAN+rVV10 relaxation of a slab in our DFT code, 3 runs (84 to 210 atoms): 64 to 604 s each on 16 vCPUs (Intel Xeon).", "r²SCAN+rVV10 single point of a slab in our DFT code, 3 runs (84 to 210 atoms): 31 to 505 s each on 16 vCPUs (AMD EPYC, Intel Xeon)."]}